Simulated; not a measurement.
{"formula": "IrPd5", "space_group": "Cmmm", "property": "orbital make-up of the electronic states", "method": {"name": "r²SCAN, with Löwdin's projections of the states", "program": "our DFT code", "known_error": "In our tests on 61 crystals, our DFT code and VASP agreed within 0.05 eV on a centre and 1 point on a share nine times in ten, but another choice of orbitals often changes a share by 10 to 60% of itself, and typically moves a centre by 0.1 eV, or by 0.3 for an early metal's d and 0.7 for a metal's p."}, "notes": ["Our DFT code projects the states on free atoms' orbitals, made orthogonal by Löwdin's method, and our own script averages over energy, so counts and shares are approximate.", "A shell's centre is the mean energy of the middle 80% of its filled states, over all its element's atoms, and its marks are the means around their 10% and 90% points. Its count includes its share of the bonds, so a formally empty shell has one too.", "Energies are from the Fermi level, and states are counted down to −12 eV. A shell may have gaps between its marks, so its centre is a mean and needn't be a level. Weight in a distant band can pull a mark far out, and the centre too.", "Densities of states are of both spins, and are converged to about 5%, except beside narrow peaks and in dips. Those at the Fermi level are averaged over about 0.1 eV, so beside a steep edge they take in its tail.", "The rest of the states lies in shells that aren't named, such as most elements' outer s, or in no orbital, as between the atoms. Most metals' empty p shells aren't projected on, so their neighbours' counts and shares take in part of that weight.", "These states are calculated without spin–orbit coupling, which would split Ir 5d.", "The remaining notes are on the crystal's structure and ground state.", "The magnetic orders were compared without spin–orbit coupling, which is strong on Ir, and can change which is lowest."], "caution": "The crystal's structure or ground state is in some doubt; see the notes after the results.", "values": {"filled_shells": {"Ir 5d": {"electrons_per_atom": 7.9, "centre_eV": -2.82, "lower_mark_eV": -5.3, "upper_mark_eV": -0.3}, "Pd 4d": {"electrons_per_atom": 9.2, "centre_eV": -2.84, "lower_mark_eV": -5.0, "upper_mark_eV": -0.6}}, "states_at_the_fermi_level_per_eV_per_atom": 1.51, "mean_states_per_eV_per_atom_in_ranges_from_the_fermi_level": {"−1.5 to 0 eV": 1.54, "−0.3 to 0 eV": 1.7, "0 to 0.3 eV": 1.22, "0 to 1.5 eV": 0.59}, "shares_at_the_fermi_level_percent": {"Pd 4d": 67, "Ir 5d": 28, "the rest": 5}, "states_at_the_fermi_level_per_eV_per_atom_of_its_element": {"Ir 5d": 2.53, "Pd 4d": 1.21}}, "structure": {"cell": {"a": 3.913, "b": 11.666, "c": 3.886}, "sites": [["Ir", "2a", 0, 0, 0], ["Pd", "2c", 0.5, 0, 0.5], ["Pd", "4i", 0, 0.3355, 0], ["Pd", "4j", 0, 0.164, 0.5]], "relaxed_in": "r²SCAN", "starting_structure": "a guess, made by putting other elements into a known structure and scaling its cell"}, "ground_state": {"method": "r²SCAN", "program": "our DFT code", "energy_above_hull_meV_per_atom": 100, "magnetic_order": "ferromagnetic", "kind_of_order_is_decided_in_this_method": false}, "notes_on_the_results": {"notes": ["Within 1.5 eV of the Fermi level the density of states, per eV and atom and averaged over about 0.1 eV, is highest (1.77) at −0.30 eV. Within 1.5 eV of the Fermi level it is lowest (0.22) at +1.20 eV.", "The remaining notes are on the crystal's structure and ground state.", "The magnetic order is undecided, since the lowest states are too close to rank with confidence. DFT often gives a metal weak moments that the real one lacks, so this one's may not be real.", "Spin–orbit coupling takes the ground state's largest spin moment from 0.62 to 0.22 μB."]}, "run_times": {"this_property": ["Our DFT code, r²SCAN single point with density of states, 2 runs (6 atoms, 5,508-point k-mesh for the density of states, spin-polarised): 58 s (900 k-points) and 2.1 min (3,150 k-points) on 16 vCPUs (AMD EPYC)."]}}